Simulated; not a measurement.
{"property": "segregation of a dopant, solute or vacancy to a planar fault", "host": "Ag", "host_structure": "fcc", "fault": "coherent twin boundary on (1 1 1)", "guest": "a vacancy of Ag", "series": ["Guests on sites of Ag at the coherent twin boundary on (1 1 1) in fcc Ag"], "definition": "A segregation energy is that of the cell with the guest at a site, less that with it at the reference, 7.1 Å from the fault's middle. A negative one means that the fault binds the guest.", "method": "r²SCAN in VASP 6.6.1, with plane waves and PAW, in a fixed periodic cell of 168 sites, in which the faults lie 17 Å apart and the guest 10.1 Å from its images. The learned potential PET-MAD, which knows no charge, relaxed 12 starts, with the guest or its neighbours pushed off each site. r²SCAN relaxed every atom, from each ideal site, with no shake to break a start's symmetry. It took the PAW file Ag, and our own optimiser moved the atoms. Any Bader charges are critic2's, on VASP's grid, and any moments are within the PAW spheres. The plane waves had a cutoff of 350 eV, with Gaussian smearing of 0.2 eV, and energies are taken to zero width. It was relaxed on 4×4×1 k-points, and its energy is on 6×6×2. Each final structure was run with and without spin, on the coarser mesh, and the lower state kept. PBEsol and RPBE repeated the main sites as single points on r²SCAN's structures, at 350 and 350 eV. The structures were scaled by 0.987 for PBEsol and 1.026 for RPBE, which brings the pure host to that functional's own volume. There is no spin–orbit coupling, and no vibration or temperature. Neighbours are listed out to 3.54 Å, or to 1.22 times the nearest one's distance if that is more. The clean fault's and the perfect crystal's values are from smaller cells, with their own meshes and cutoffs.", "known_errors": "These segregation energies haven't been checked against measurements. Wider or longer cells, or denser k-meshes, moved the energies of ten substitutional solutes in nonmagnetic elemental metals by 0.005 eV (5%) on average, and at most by 0.02. Larger cells weren't tried in compounds. A search with three times the starts and no symmetry changed one of 13 cases drawn at random, none of them an interstitial, by over 0.01 eV. That was Ni in TiN, by 0.06, which can leave its site in several directions. A metal's expansion is an estimate, corrected by the finer mesh's stress and a guessed stiffness, and can differ by 0.05 Å from its relaxed structure's. Any checks and tests that are quoted were made in another program, our DFT code, on like cells. On six nonmagnetic solutes in metals, the two programs' segregation energies differed on average by 0.005 eV (6%) in r²SCAN, and 0.006 (9%) in PBEsol and RPBE.", "segregation_energy_on_the_site_nearest_the_fault's_middle_eV": {"r2SCAN": -0.001, "PBEsol": 0.001, "RPBE": 0.001}, "agreement": "Every method is within 0.01 of zero.", "sites": [{"height_ang": 0.0, "segregation_energy_eV": {"r2SCAN": -0.001, "PBEsol": 0.001, "RPBE": 0.001}, "r2SCAN": {"without_the_guest": {"stacking": "hexagonal", "neighbours_ang": "6 Ag at 2.904, 6 Ag at 2.909"}, "neighbours_ang": "6 Ag at 2.862, 6 Ag at 2.872", "segregation_on_the_coarser_mesh_eV": -0.002}}, {"height_ang": -2.38, "segregation_energy_eV": {"r2SCAN": -0.001, "PBEsol": -0.001, "RPBE": 0.0}, "r2SCAN": {"without_the_guest": {"stacking": "cubic", "neighbours_ang": "9 Ag at 2.904, 3 Ag at 2.909"}, "neighbours_ang": "3 Ag at 2.861, 3 Ag at 2.866, 6 Ag at 2.871", "segregation_on_the_coarser_mesh_eV": -0.002}}, {"height_ang": -4.75, "segregation_energy_eV": {"r2SCAN": 0.002}, "r2SCAN": {"without_the_guest": {"stacking": "cubic", "neighbours_ang": "12 Ag at 2.905"}, "neighbours_ang": "6 Ag at 2.864, 6 Ag at 2.873", "segregation_on_the_coarser_mesh_eV": -0.001}}, {"height_ang": -7.12, "role": "the reference", "stands_at_eV": 0.0, "r2SCAN": {"without_the_guest": {"stacking": "cubic", "neighbours_ang": "12 Ag at 2.905"}, "neighbours_ang": "6 Ag at 2.863, 6 Ag at 2.872"}}], "clean_fault_r2SCAN": {"energy_mJ_per_m2": 9.3, "expansion_along_the_normal_ang": 0.01, "volume_for_each_site_ang3": 17.33}, "perfect_crystal_r2SCAN": {"space_group": "Fm-3m (225)", "unstrained_cell_to_which_the_indices_refer": {"a_ang": 4.106, "b_ang": 4.106, "c_ang": 4.106, "alpha": 90.0, "beta": 90.0, "gamma": 90.0}, "bulk_modulus_at_fixed_shape_and_sites_GPa": 103}, "structures_r2SCAN": {"about": "The atoms are those nearest the guest, in Å from it, with z along the fault's normal.", "cell_ang": [[8.711, -5.029, 0.0], [0.0, 10.058, 0.0], [0.0, 0.0, 33.229]], "at_a_height_of_0.0_ang": ["Ag 1.433 0.827 -2.335", "Ag 1.433 0.827 2.335", "Ag 0.000 -1.654 -2.335", "Ag 0.000 -1.654 2.335", "Ag -1.433 0.827 -2.335", "Ag -1.433 0.827 2.335", "Ag 1.436 2.488 0.000", "Ag 2.872 0.000 0.000", "Ag -1.437 -2.487 0.000", "Ag 1.437 -2.487 0.000", "Ag -2.872 0.000 0.000", "Ag -1.436 2.488 0.000", "Ag -2.899 -1.674 -2.361", "Ag -2.899 -1.674 2.361", "Ag 2.899 -1.674 -2.361", "Ag 2.899 -1.674 2.361", "Ag 0.000 3.348 -2.361", "Ag 0.000 3.348 2.361", "Ag -1.451 -0.838 -4.724", "Ag -1.451 -0.838 4.724", "Ag 1.451 -0.838 -4.724", "Ag 1.451 -0.838 4.724", "Ag 0.000 1.675 -4.724", "Ag 0.000 1.675 4.724", "Ag -1.451 -4.182 -2.366", "Ag -1.451 -4.182 2.366", "Ag 1.451 -4.182 -2.366", "Ag 1.451 -4.182 2.366", "Ag 2.896 3.348 -2.366", "Ag 2.896 3.348 2.366"], "at_the_reference": ["Ag 1.434 0.828 -2.336", "Ag -1.433 -0.828 2.336", "Ag 1.434 -0.828 2.336", "Ag 0.000 -1.655 -2.336", "Ag 0.000 1.655 2.336", "Ag -1.434 0.828 -2.336", "Ag 1.436 2.487 0.000", "Ag 2.872 0.000 0.000", "Ag -1.436 -2.487 0.000", "Ag 1.436 -2.487 0.000", "Ag -2.872 0.000 0.000", "Ag -1.436 2.487 0.000", "Ag 2.899 1.674 2.360", "Ag -2.899 -1.674 -2.360", "Ag 0.000 -3.348 2.360", "Ag 2.899 -1.674 -2.360", "Ag -2.899 1.674 2.360", "Ag 0.000 3.348 -2.360", "Ag 1.451 0.838 4.724", "Ag -1.451 -0.838 -4.724", "Ag 0.000 -1.675 4.724", "Ag 1.451 -0.838 -4.724", "Ag -1.451 0.838 4.724", "Ag 0.000 1.675 -4.724", "Ag -4.347 -0.835 2.364", "Ag 2.897 3.348 -2.364", "Ag -2.897 -3.348 2.364", "Ag 4.347 0.835 -2.364", "Ag -1.451 -4.182 -2.364", "Ag 2.897 -3.348 2.364"]}, "run_times": ["r²SCAN relaxation of the perfect crystal, in VASP (1 atoms): 360 s on 16 vCPUs (AMD EPYC).", "r²SCAN relaxation of a fault, with single points of it and of the perfect crystal, in VASP (14 atoms): 1,988 s on 32 vCPUs (AMD EPYC).", "a search of a guest's sites and forms on the learned potential PET-MAD (168 atoms): 56 s on 16 vCPUs (AMD EPYC).", "r²SCAN runs of the wide cell without a guest, in VASP, 2 runs (168 atoms): 3,820 to 20,328 s each on 32 vCPUs (AMD EPYC, Intel Xeon).", "r²SCAN relaxation and single point of a guest at one site, in VASP, 4 runs (167 atoms): 9,656 to 12,600 s each on 32 vCPUs (AMD EPYC, Intel Xeon).", "PBEsol search for the perfect crystal's volume, in VASP (1 atoms): 79 s on 16 vCPUs (AMD EPYC).", "PBEsol single points on r²SCAN's structures, in VASP, 3 runs (167 atoms): 4,982 to 6,169 s each on 32 vCPUs (AMD EPYC, Intel Xeon).", "RPBE search for the perfect crystal's volume, in VASP (1 atoms): 108 s on 16 vCPUs (AMD EPYC).", "RPBE single points on r²SCAN's structures, in VASP, 3 runs (167 atoms): 5,551 to 8,629 s each on 32 vCPUs (AMD EPYC)."]}